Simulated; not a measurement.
{"step": "CHC* → CH* + C*", "face": "HfN(100)", "method": "r²SCAN+rVV10 single points in two plane-wave PAW programs, our DFT code and VASP 6.6.1 (at 600 eV, mostly on its GW or hard potentials, with real-space projectors and from a rough start in RPBE), on a saddle and the minima on its two sides, as rev-vdW-DF2 made them from a learned potential's path. They share the slab of 80 atoms, the k-mesh and the smearing. Both values are without spin, so that they can be compared. rev-vdW-DF2 found no moment at the saddle, though r²SCAN may have a lower, magnetic state. The minima needn't be the lowest states of the reactants and products, and a star marks what is adsorbed. This tests the programs, and says nothing of the functional's own error.", "bonded": {"before": "C to 4 Hf and 1 N; C to 2 Hf", "top": "C to 4 Hf and 1 N; C to 2 Hf", "after": "C to 4 Hf and 1 N; C to 2 Hf and 1 N"}, "top_above_the_minimum_before_it_eV": {"our DFT code": 2.271, "VASP": 2.269, "difference": "0.002 eV, 0.1% of their mean size"}, "top_above_the_minimum_after_it_eV": {"our DFT code": 1.242, "VASP": 1.25, "difference": "0.008 eV, 0.6% of their mean size"}, "run_times": ["r²SCAN+rVV10 single point on a slab in our DFT code, with a search for lower electronic states, 3 runs (83 atoms): 226 to 855 s each on 16 vCPUs (AMD EPYC, Intel Xeon)."]}